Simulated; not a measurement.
{"property": "structure and energy of a dislocation's core", "host": "BP", "host_structure": "zinc-blende", "dislocation": "30° Shockley partial", "burgers_vector": "1/6⟨112⟩, 1.85 Å long", "line": "⟨110⟩", "glide_plane": "{111}", "form": "glide set, with its core atoms paired along the line", "series": "The 30° Shockley partial by host and by form, and the dislocations of BP.", "cell": "A periodic cell of 288 atoms, 6.4 Å long along the line, has two straight dislocations of opposite sign, joined by a ribbon of intrinsic stacking fault. Each lies 15 Å from the nearest other, and the cell was strained to cancel its mean stress, except along the line. The two cores are chemically unlike, and can carry opposite charges, which shifts each one's electrostatic potential.", "method": "Plane-wave PAW DFT, at 0 K, with no vibrations or spin–orbit coupling. Every run has a cutoff of 330 eV (the middle of its fade, and below the program's default for many elements) and Gaussian smearing of 0.01 eV. r²SCAN relaxed the structures, at its own lattice. The values in HSE06 and a dielectric-dependent r²SCAN hybrid (11.4% exact exchange, which is 1/ε∞ in r²SCAN) are single points on those. Each supercell's energy follows the DFT code's search for lower electronic states, magnetic ones included. Forces are under 0.005 eV/Å on a 1×1×2 k-mesh that is shifted by a quarter step. The final energies and bands are on Γ-centred meshes, of 1×1×6 in r²SCAN, and 1×1×4 in HSE06 and the dielectric-dependent r²SCAN hybrid.", "search": "Classical potentials, fitted to other crystals of this sort or to this one, relaxed 693 starts from elasticity, some after heating. DFT relaxed 3 of their low or well-known forms. The learned potential PET-MAD then relaxed 320 random leaps from the lowest, and DFT relaxed none of its other forms. Only neutral, stoichiometric cells of this period were tried.", "definition": "Energies are for each Å of one dislocation, as the mean of the two. The excess is over the same atoms in the perfect crystal, and depends on this cell. The core's energy is that less the array's anisotropic elastic energy and the fault's, such that a lone dipole of width d along x has 2 E_core + 2 K ln(d/b) + γd. So it depends on the choice of b as the core's radius. The excess volume is the cell's over the crystal's for the same atoms, at the crystal's length along the line. Forms are compared by the core's energy, with r²SCAN's elastic and fault energies in every method.", "known_errors": "This kind of calculation missed its check against measurements. Only 4 of 11 HSE06 level depths were within a factor of 1.5 (median error 61%), and those of partials in CdTe, ZnSe and GaN, which charge each other in these cells, were 680–850% too deep. r²SCAN matched 9 of 11 imaged forms, no better than guessing, missing AlN's edge and GaN's mixed core. Two spacings in CdTe were 1% and 11% too wide. Energies and bond lengths are unchecked. For the lowest forms of 12 partials and Lomer dislocations, a cell with 1.8 times the atoms changed the core's energy by 0.005 eV/Å (2%) on average, and the array's HSE06 gap by 0.05 eV (5%). Split and metallic cores can change several times as much. In 19 random cases, twice as many leaps from another seed found a lower form twice, by up to 0.015 eV/Å (4%), and once missed the first search's, by 0.07 eV/Å (12%). In 58 tests of r²SCAN, PBEsol and RPBE on small cells, these settings gave forces within 0.5% of those at 600 eV with the default cores.", "excess_energy_eV_per_ang": {"r²SCAN": 0.796, "HSE06": 0.802, "dielectric-dependent r²SCAN hybrid": 0.82}, "in_r²SCAN": {"core_energy_eV_per_ang": 0.246, "elastic_energy_eV_per_ang": 0.514, "prefactor_K_eV_per_ang": 0.3, "fault_energy_mJ_per_m2": 76, "excess_volume_ang3_per_ang": 1.4, "crystal": {"lattice_ang": {"a": 4.536}, "stiffness_GPa": {"C11": 362, "C12": 73, "C44": 198}}}, "forms": {"energy_over_r²SCAN's_lowest_form_eV_per_ang": {"glide set, with its core atoms paired along the line": {"r²SCAN": 0.0, "HSE06": 0.0, "dielectric-dependent r²SCAN hybrid": 0.0}, "shuffle set, without the glide set's core column": {"r²SCAN": 0.701, "HSE06": 0.771, "dielectric-dependent r²SCAN hybrid": 0.74}}, "agreement": "No method puts another form more than 0.005 eV/Å below r²SCAN's lowest.", "caution": "Some of these results are doubtful; see the notes after them.", "starts_that_gave_no_form_of_their_own": {"glide set, unreconstructed": "It became like the form: glide set, with its core atoms paired along the line."}, "notes_on_the_results": {"caution": ["The forms' two cores ended from 15 to 18 Å apart along x. The elastic term makes up for that only roughly: one 60° core of Si differed by 0.06 eV/Å (18%) between 17 and 21 Å."]}}, "Kohn_Sham_levels": {"about": "In eV above the perfect crystal's valence edge, as the potential at the atoms farthest from the cores places it, and at the mesh's k-points. Each lowest_empty_level includes any fall that r²SCAN finds on a mesh with 3×3 points across the line, which catches valleys away from Γ. They include the shifts from the array's strain and its fault. Where has_gap is false, bands overlap or are partly filled. bands has up to four filled and four empty ones that reach into the gap (in a magnetic cell each is one spin's), each as its lowest and highest level, its filling, and at its end nearest mid-gap its shares within 2.3 bonds of the B core and the P core (where an even spread gives 0.11).", "r²SCAN": {"crystal's_gap": 1.42, "highest_filled_level": 0.15, "lowest_empty_level": 1.15, "has_gap": true}, "HSE06": {"crystal's_gap": 1.96, "lowest_empty_level": 1.69, "has_gap": true, "bands": [[-0.44, 0.07, 1.0, 0.2, 0.06], [-0.37, 1.0, 0.22, 0.06], [1.69, 1.97, 0.0, 0.0, 0.84]]}, "dielectric-dependent r²SCAN hybrid": {"crystal's_gap": 2.0, "highest_filled_level": 0.15, "lowest_empty_level": 1.71, "has_gap": true}}, "structure_in_r²SCAN": {"about": "z is along the line, and y normal to {111}. The atoms nearest to a core are given as element, x, y and z in Å from its middle, and Löwdin charge in e (less the cell's mean). Atoms count as bonded within 1.2 times the crystal's bond, and like ones that share no unlike neighbour within 1.22 times their covalent radii's sum and 1.4 bonds (1.5 if both lack a neighbour). A core is named after the element of most of its oddly bonded atoms.", "cell_ang": [[17.15, -15.75, 0.8], [16.27, 15.75, -0.65], [0.0, 0.0, 6.42]], "B core": {"period_ang": 6.42, "in_6.42_ang_of_line": {"rings_of_3_4_5_or_7_atoms": {"5": 3}, "atoms_without_their_four_usual_neighbours": {"B bonded to 1 B and 3 P": 2}}, "shortest_and_longest_bonds_ang": {"B–P": [1.9, 2.07], "B–B": [1.89, 1.89]}, "least_and_greatest_bond_angle_deg": [88, 128], "least_and_greatest_Voronoi_volume_percent_over_the_crystal's": [-6.2, 11.2], "atoms": ["B 0.09 0.62 1.84 -0.56", "B 0.13 0.62 3.73 -0.56", "P -1.49 -0.18 4.62 0.57", "P -1.59 -0.19 1.52 0.66", "P 1.70 -0.20 0.94 0.56", "P 1.81 -0.21 4.04 0.65", "P 0.12 2.47 4.33 0.66", "P 0.10 2.48 1.27 0.66", "B -2.44 0.44 6.25 -0.62", "B -1.36 -2.14 4.97 -0.61", "B -1.39 -2.15 1.78 -0.61", "B -2.58 0.44 3.07 -0.63", "B 1.54 -2.17 0.58 -0.61", "B 2.64 0.45 5.73 -0.62", "B 1.56 -2.18 3.77 -0.61", "P -0.38 -2.77 0.26 0.59", "P -0.37 -2.79 3.46 0.59", "B 2.80 0.42 2.49 -0.62", "B -0.77 3.05 6.03 -0.65", "B -0.83 3.20 2.83 -0.66", "P -2.59 2.40 6.17 0.65", "P -2.61 2.42 2.97 0.65", "B 1.93 3.11 1.08 -0.65", "B 1.94 3.11 4.26 -0.66", "P 2.80 2.42 5.84 0.64"]}, "P core": {"period_ang": 6.42, "in_6.42_ang_of_line": {"rings_of_3_4_5_or_7_atoms": {"5": 3}, "atoms_without_their_four_usual_neighbours": {"P bonded to 3 B and 1 P": 2}}, "shortest_and_longest_bonds_ang": {"B–P": [1.9, 2.08], "P–P": [2.35, 2.35]}, "least_and_greatest_bond_angle_deg": [92, 123], "least_and_greatest_Voronoi_volume_percent_over_the_crystal's": [-5.1, 10.0], "electron's_potential_energy_around_it_over_the_far_atoms'_eV": -0.2, "atoms": ["P -0.04 -0.90 1.60 0.58", "P -0.10 -0.89 5.66 0.58", "B 1.56 -0.08 4.98 -0.63", "B 1.67 -0.06 1.71 -0.66", "B -1.68 -0.06 2.28 -0.64", "B -1.80 -0.04 5.55 -0.66", "P 1.41 1.88 4.65 0.61", "P 1.43 1.89 1.43 0.61", "P -1.50 1.90 2.63 0.59", "P -1.52 1.92 5.85 0.59", "B 0.42 2.51 2.94 -0.60", "B 0.41 2.52 6.15 -0.60", "P 2.52 -0.73 3.37 0.65", "P 2.62 -0.72 0.14 0.66", "P -2.63 -0.73 3.89 0.64", "B -0.09 -2.79 5.26 -0.67", "B -0.06 -2.79 1.96 -0.68", "P -2.75 -0.71 0.70 0.66", "P 0.83 -3.36 3.59 0.67", "B -2.44 2.59 4.23 -0.61", "B -2.45 2.60 1.03 -0.61", "P 0.87 -3.47 0.37 0.69"]}}, "run_times": ["r²SCAN relaxations of a clean dipole's atoms and cell, in the DFT code, 2 runs (288 atoms): 296 to 507 s each on 8 vCPUs (AMD EPYC).", "r²SCAN band edges of a clean dipole, in the DFT code, 2 runs (288 atoms): 20 to 24 s each on 16 vCPUs (AMD EPYC).", "r²SCAN band edges of a clean dipole, in the DFT code (288 atoms): 17 s on one H200.", "r²SCAN single point of a clean dipole, with a search for lower electronic states, in the DFT code (288 atoms): 162 s on 16 vCPUs (AMD EPYC).", "HSE06 single point of a clean dipole, with a search for lower electronic states, in the DFT code (288 atoms): 22 s on one H100.", "dielectric-dependent r²SCAN hybrid single point of a clean dipole, with a search for lower electronic states, in the DFT code (288 atoms): 27 s on one H200.", "r²SCAN relaxations of the stacking fault alone, in the DFT code (12 atoms): 27 s on 8 vCPUs (AMD EPYC).", "a search for other forms of the cores, with the learned potential PET-MAD, 2 runs (284 to 288 atoms): 338 to 720 s each on 16 vCPUs (AMD EPYC, Intel Xeon).", "r²SCAN single point of the perfect supercell, with a search for lower electronic states, in the DFT code (288 atoms): 88 s on 16 vCPUs (AMD EPYC).", "HSE06 single point of the perfect supercell, with a search for lower electronic states, in the DFT code (288 atoms): 17 s on one H200.", "dielectric-dependent r²SCAN hybrid single point of the perfect supercell, with a search for lower electronic states, in the DFT code (288 atoms): 36 s on one H100."]}